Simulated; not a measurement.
{"formula": "La4InSi3", "space_group": "Pmm2", "property": "plasma frequency and Fermi velocity", "method": {"name": "r²SCAN", "program": "The DFT code and BoltzTraP2 26.3.1", "known_error": "In our tests on 28 metals, its plasma frequencies missed the measured ones by 13% in the median and were mostly too high, most of all in the magnets Fe and FeSn, at 1.7 and 2.6 times the measured."}, "notes": ["BoltzTraP2 interpolated the bands from 1100 irreducible k-points. The sums over the Fermi surface are at 300 K, without spin–orbit coupling. The plasma frequency is Drude's, unscreened. All electrons are taken to have one mean free path λ, which isn't calculated. Correlations that make electrons heavier are left out.", "These are the figures of the magnetic order that is given, and can change much with that order.", "The remaining notes are on the crystal's structure and ground state.", "r²SCAN can give a metal moments that are too large, or that the real one lacks, and can choose the wrong order."], "structure": {"cell": {"a": 4.147, "b": 4.611, "c": 11.605}, "sites": [["La", "1a", 0, 0, 0], ["La", "1b", 0, 0.5, 0.4849], ["La", "1c", 0.5, 0, 0.2742], ["La", "1d", 0.5, 0.5, 0.7853], ["In", "1a", 0, 0, 0.7015], ["Si", "1b", 0, 0.5, 0.2003], ["Si", "1c", 0.5, 0, 0.5534], ["Si", "1d", 0.5, 0.5, 0.0718]], "relaxed_in": "r²SCAN", "starting_structure": "a guess, made by putting other elements into another crystal's structure, and relaxing or resizing it with learned potentials"}, "values": {"plasma_frequency_eV": 2.59, "rms_fermi_velocity_1e5_m_per_s": 3.62, "resistivity_times_mean_free_path_1e-16_ohm_m2": 28.5, "lowest_plasma_frequency_eV": 1.43, "highest_plasma_frequency_eV": 3.86, "resistivity_times_mean_free_path_along_best_axis_1e-16_ohm_m2": 13.8, "resistivity_times_mean_free_path_along_worst_axis_1e-16_ohm_m2": 71.3, "spin_polarisation_of_current_percent": 1}, "ground_state": {"method": "r²SCAN", "program": "dft", "energy_above_hull_meV_per_atom": 29, "magnetic_order": "ferrimagnetic", "kind_of_order_is_decided_in_this_method": false}, "notes_on_the_results": {"notes": ["The plasma frequency is 3.86 eV along a, 1.78 along b and 1.43 along c, with a root mean square of 2.59.", "The resistivity times λ is 13.8 × 10⁻¹⁶ Ω m² along a, 53.1 along b and 71.3 along c, with a harmonic mean of 28.5.", "The mean plasma frequency is 1.84 eV for the spin of the positive moments and 1.82 eV for the spin of the negative moments, which add in squares. In these sums the two spins have 0.30 and 0.24 states per eV and atom, with root-mean-square velocities of 3.43 and 3.86 × 10⁵ m/s. With one relaxation time, the current's spin polarisation is 1%, in favour of the spin of the positive moments."]}, "run_times": {"this_property": ["r²SCAN single point with band energies, 7 runs (8 atoms, 432 k-points, spin-polarised): from 29 s (bands at 72 k-points) to 1.9 min (bands at 1,100 k-points) on 16 vCPUs (AMD EPYC), summing to 7.0 min.", "BoltzTraP2, band interpolation and Boltzmann transport, 4 runs (8 atoms, 10 bands): from 5 s (72 irreducible k-points) to 18 s (1,100 irreducible k-points) on 4 vCPUs (AMD EPYC), summing to 38 s.", "Together these used 1.9 vCPU-hours."]}}